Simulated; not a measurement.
{"step": "SiH2F* → SiH2* + F*", "face": "NiSi(010)", "method": "r²SCAN+rVV10 single points in two plane-wave PAW programs, our DFT code and VASP 6.6.1 (at 600 eV, mostly on its GW or hard potentials, with real-space projectors and from a rough start in RPBE), on a saddle and the minima on its two sides, as rev-vdW-DF2 made them from a learned potential's path. They share the slab of 80 atoms, the k-mesh and the smearing. Both values are without spin, so that they can be compared. rev-vdW-DF2 found no moment at the saddle, though r²SCAN may have a lower, magnetic state. The minima needn't be the lowest states of the reactants and products, and a star marks what is adsorbed. This tests the programs, and says nothing of the functional's own error.", "bonded": {"before": "Si to 1 Ni and 1 Si; H to 1 Ni", "top": "F to 1 Si; Si to 1 Ni and 2 Si; H to 1 Ni", "after": "F to 1 Si; Si to 2 Ni and 2 Si; H to 1 Ni"}, "top_above_the_minimum_before_it_eV": {"our DFT code": 0.071, "VASP": 0.078, "difference": "0.007 eV, of values near zero"}, "top_above_the_minimum_after_it_eV": {"our DFT code": 0.804, "VASP": 0.809, "difference": "0.005 eV, 0.6% of their mean size"}, "run_times": ["r²SCAN+rVV10 single point on a slab in our DFT code, with a search for lower electronic states, 3 runs (84 atoms): 175 to 372 s each on 16 vCPUs (Intel Xeon)."]}